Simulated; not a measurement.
{"material": "P6₃mc ZnS(10-10) [4H polytype] on P2/c InNbO₄(11-1)", "family": "junctions of semiconductors and insulators", "design": {"substrate": "InNbO4", "film": "ZnS P6_3mc", "fit": 1}, "method": "One abrupt interface between two stoichiometric slabs in vacuum, at 0 K, with the film strained to the substrate. Indices are on the axes of each space group's standard setting. Each crystal was relaxed beforehand in r²SCAN+rVV10 in VASP. The learned potential PET-MAD ranked its faces and endings, and with D3 chose the arrangement, and but for magnetic metals and some other magnets set the film's thinning and inner displacements and each slab's far face, which DFT holds as they are. r²SCAN+rVV10 in our DFT code (PAW, 480 eV, dipole correction) relaxed up to 6 Å on each side of the interface, and the same atoms of each slab alone, for up to three pairs of endings. The values are those of the pair with the highest work of separation less the cost of its two cuts, which is the potential's less what the bare slabs gain in DFT. Band edges are those of the unstrained bulk crystals in HSE06, plus any spin–orbit shift from r²SCAN in VASP, lined up by the atoms' potentials in each slab's middle, and followed to the interface along any field there.", "check_against_measurements": {"summary": "The valence offsets were compared with published measurements on 103 pairs, whatever face was measured, and the conduction offsets on 40, many of them derived from measured gaps. They were 0.91 and 0.93 eV off (root mean square). Half of the valence offsets were within 0.38 eV, but 19 missed by over 1 eV, and the worst by 3.9 eV. Sorted afterwards, those with a face that is said to be made neutral by a partly filled plane, or with a warning of a field, did no better than predicting no change, and those with a gap of over 6 eV were about 1.2 eV off. The work and the dipole are unchecked. About a fifth of the library was added after this comparison: most of its magnets, ordered alloys and semimetals, every crystal of over 24 atoms, and those with Pr, Nd or a noble gas.", "properties": {"valence offset": {"bar": "missed, with a mean error in a change of 0.92 eV, against a bar of 0.35 and 1.76 for predicting no change", "least_change_taken_as_resolved": "0.95 eV"}, "conduction offset": {"bar": "missed, with a mean error in a change of 0.70 eV, against a bar of 0.35 and 1.42 for predicting no change", "least_change_taken_as_resolved": "0.95 eV"}}}, "warnings": ["Nothing tests how far the two crystals would react in time, or whether this interface could be grown. Other faces, endings or oxygen contents can give very different values."], "substrate": {"formula": "InNbO4", "space_group": "P2/c", "lattice_lengths_A": [4.849, 5.783, 5.146], "face": "(11-1)", "cells_in_the_ending": 1, "outer_planes_before_relaxing": "O₂, O at 0.4 Å, InNbO₂ at 1.0 Å, InNb at 1.4 Å", "on_the_relaxed_bare_face": "each element's outermost atom lies at a depth of 0.0 Å for O, 0.8 Å for In and 0.9 Å for Nb", "hse06_gap_eV": 4.87, "r2scan_rvv10_gap_without_spin_orbit_coupling_eV": 3.82, "spin_orbit_coupling_included": true, "bare_ionisation_energy_eV": 8.46, "bare_electron_affinity_eV": 3.59}, "film": {"formula": "ZnS", "space_group": "P6_3mc", "lattice_lengths_A": [3.796, 3.796, 12.425], "face": "(10-10)", "cells_in_the_ending": 1, "outer_planes_before_relaxing": "ZnS, Zn₂S₂ at 1.1 Å, ZnS at 2.2 Å", "on_the_relaxed_bare_face": "each element's outermost atom lies at a depth of 0.0 Å for S and 0.7 Å for Zn", "note": "The lattice lengths are the unstrained crystal's, and the bare levels the strained film's.", "hse06_gap_eV": 3.44, "r2scan_rvv10_gap_without_spin_orbit_coupling_eV": 2.73, "spin_orbit_coupling_included": true, "bare_ionisation_energy_eV": 6.83, "bare_electron_affinity_eV": 3.38}, "fit": "2 cells of ZnS(10-10) on 2 of InNbO₄(11-1), with [1-210] along [011], in 95.2 Å² and 240 atoms; the film is strained by +4.9% and −3.8% in the plane and −0.4% along its normal", "values": {"valence_offset_eV": 1.99, "conduction_offset_eV": 0.56, "work_of_separation_J_per_m2": 0.79, "shortest_distance_across_A": 1.94, "interface_dipole_eV": 0.35, "alignment": "staggered (type II), with the lower conduction edge in InNbO₄ and the higher valence edge in ZnS"}, "standard_errors": {}, "definitions": {"valence_offset_eV": "The film's valence edge less the substrate's.", "conduction_offset_eV": "The film's conduction edge less the substrate's.", "work_of_separation_J_per_m2": "The energy to part the interface into two relaxed slabs, with the film still strained.", "shortest_distance_across_A": "The shortest distance between an atom of the substrate and one of the film.", "interface_dipole_eV": "How far joining raises the film's levels against the substrate's, from where a common vacuum level puts them."}, "search": ["the learned potential PET-MAD, with D3's dispersion, relaxed 32 placings, and has a work of separation of 0.78 J/m² for this one", "InNbO₄ ends, before relaxing and in one cell of its face, in O₂, O at 0.4 Å, InNbO₂ at 1.0 Å, InNb at 1.4 Å", "ZnS ends, before relaxing and in one cell of its face, in ZnS, Zn₂S₂ at 1.1 Å, ZnS at 2.2 Å", "this ZnS is the 4H polytype, with four planes of anions to a repeat"], "other_endings": [], "bonding": "shortest distance across 1.94 Å (Zn–O, the film's atom first); contacts within 1.17 times their covalent radii and 0.7 Å of both atoms' shortest: Zn–O 3.2 per nm² at 1.94–2.08 Å, S–In 2.1 per nm² at 2.54–2.58 Å, S–Nb 1.1 per nm² at 3.12 Å", "structure": {"cell_A": [[-3.716, 6.792, 0.0], [-10.3, -6.792, 0.0], [0.0, 0.0, 50.4]], "symbols": "O O O Nb In O O In Nb O O O O O O Nb In O O In Nb O O O O O O Nb In O O In Nb O O O O O O Nb In O O In Nb O O O O O O Nb In O O In Nb O O O O O O Nb In O O In Nb O O O O O O Nb In O O In Nb O O O O O O Nb In O O In Nb O O O O O O Nb In O O In Nb O O O O O O Nb In O O In Nb O O O O O O Nb In O O In Nb O O O O O O Nb In O O In Nb O O O Zn S Zn Zn S S Zn S Zn S Zn Zn S S Zn S Zn S Zn Zn S S Zn S Zn S Zn Zn S S Zn S Zn S Zn Zn S S Zn S Zn S Zn Zn S S Zn S Zn S Zn Zn S S Zn S Zn S Zn Zn S S Zn S Zn S Zn Zn S S Zn S Zn S Zn Zn S S Zn S Zn S Zn Zn S S Zn S Zn S Zn Zn S S Zn S", "substrate_atoms": 144, "positions_from_the_learned_potential_A": [[-5.03, 0.88, 6.57], [-2.35, 0.94, 6.68], [-10.25, -3.82, 6.8], [-10.55, -0.19, 7.52], [-1.93, 2.92, 7.39], [-4.0, 3.46, 7.37], [-12.03, -1.65, 7.39], [-3.72, 5.56, 7.93], [-5.54, 2.26, 7.68], [-9.14, -1.3, 8.26], [-10.15, -6.03, 8.59], [-4.04, 0.9, 8.92], [-1.71, 2.72, 9.51], [-9.23, -3.97, 9.63], [-3.56, 4.84, 9.96], [-10.55, -5.4, 10.42], [-8.95, -2.05, 10.43], [-11.03, -1.51, 10.57], [-1.68, 0.17, 10.71], [-3.76, 0.68, 10.96], [-12.42, -2.74, 10.9], [-5.88, 0.58, 11.41], [-3.56, 2.64, 11.66], [-11.04, -4.05, 11.82], [-8.71, -2.22, 12.56], [-2.6, 4.67, 12.72], [-10.57, -0.06, 12.97], [-4.01, 3.24, 13.49], [-12.66, -0.17, 13.5], [-0.74, 0.35, 13.63], [-5.43, 2.04, 13.78], [-10.8, -4.24, 13.91], [-9.16, -0.86, 13.92], [-2.59, 2.44, 14.43], [-10.57, -2.29, 14.69], [-4.45, 4.6, 14.85], [-12.43, -0.35, 15.59], [-9.6, -0.25, 15.75], [-10.57, -4.98, 16.01], [-11.02, -1.68, 16.52], [-2.36, 1.7, 16.53], [-4.45, 2.21, 16.66], [-12.43, -2.89, 16.81], [-4.22, 4.42, 16.94], [-5.87, 1.01, 16.95], [-9.6, -2.49, 17.46], [-7.28, -0.42, 17.72], [-11.46, -0.32, 17.88], [-2.12, 1.53, 18.61], [-9.61, -5.18, 18.77], [-4.0, 3.69, 19.02], [-0.75, 0.2, 19.52], [-9.41, -3.23, 19.47], [-11.47, -2.7, 19.71], [-9.16, -1.04, 19.88], [-11.24, -0.54, 19.96], [-2.61, 2.86, 19.98], [-13.31, -0.59, 20.46], [-3.96, 1.48, 20.74], [-1.14, 1.55, 20.9], [-9.24, -3.47, 21.56], [-2.95, 3.48, 21.82], [-11.1, -1.29, 22.22], [-4.35, 2.02, 22.69], [-13.22, -1.33, 22.45], [-8.26, -0.98, 22.95], [-5.85, 0.81, 22.93], [-0.95, 1.41, 23.0], [-9.64, -2.29, 22.92], [-2.92, 1.29, 23.53], [-10.91, -3.47, 24.0], [-4.78, 3.45, 23.79], [-12.04, 0.88, 6.57], [-9.36, 0.94, 6.68], [-6.95, 2.97, 6.8], [-3.54, -0.19, 7.52], [-8.94, 2.92, 7.39], [-7.29, -3.33, 7.37], [-5.02, -1.65, 7.39], [-7.01, -1.23, 7.93], [-8.83, -4.53, 7.68], [-2.13, -1.3, 8.26], [-6.86, 0.76, 8.59], [-11.05, 0.9, 8.92], [-8.72, 2.72, 9.51], [-5.93, 2.82, 9.63], [-6.86, -1.95, 9.96], [-7.26, 1.39, 10.42], [-5.66, 4.74, 10.43], [-4.02, -1.51, 10.57], [-8.69, 0.17, 10.71], [-10.77, 0.68, 10.96], [-5.42, -2.74, 10.9], [-12.88, 0.58, 11.41], [-6.86, -4.15, 11.66], [-7.75, 2.74, 11.82], [-5.42, 4.57, 12.56], [-5.89, -2.12, 12.72], [-3.57, -0.06, 12.97], [-7.3, -3.55, 13.49], [-5.65, -0.17, 13.5], [-7.74, 0.35, 13.63], [-8.72, -4.76, 13.78], [-7.51, 2.55, 13.91], [-2.15, -0.86, 13.92], [-9.6, 2.44, 14.43], [-3.56, -2.29, 14.69], [-7.75, -2.19, 14.85], [-5.42, -0.35, 15.59], [-2.6, -0.25, 15.75], [-7.28, 1.81, 16.01], [-4.01, -1.68, 16.52], [-9.37, 1.7, 16.53], [-7.74, -4.58, 16.66], [-5.43, -2.89, 16.81], [-7.51, -2.37, 16.94], [-9.16, -5.78, 16.95], [-6.31, 4.31, 17.46], [-3.99, 6.37, 17.72], [-4.45, -0.32, 17.88], [-9.14, 1.52, 18.64], [-6.33, 1.6, 18.8], [-7.3, -3.13, 19.06], [-7.72, 0.17, 19.57], [-6.11, 3.57, 19.48], [-4.48, -2.71, 19.73], [-2.15, -1.01, 19.83], [-4.24, -0.48, 20.01], [-9.59, 2.87, 20.0], [-6.34, -0.64, 20.55], [-11.01, 1.39, 20.76], [-8.2, 1.5, 20.97], [-5.77, 3.45, 21.51], [-6.36, -3.35, 21.85], [-3.94, -1.15, 22.09], [-7.67, -4.87, 22.61], [-6.03, -1.38, 22.69], [-4.82, 6.02, 23.01], [-9.18, -5.99, 23.02], [-7.9, 1.37, 23.07], [-6.28, 4.55, 22.94], [-10.05, 1.08, 23.57], [-7.6, 3.45, 23.57], [-8.21, -3.51, 23.83], [-3.31, 2.14, 43.15], [-11.92, -3.48, 43.83], [-10.31, -4.78, 42.79], [-5.15, -1.4, 42.04], [-8.41, -3.5, 42.7], [-3.38, -0.13, 42.63], [-10.86, 1.79, 41.59], [-8.8, 3.22, 41.48], [-2.64, 0.29, 40.34], [-11.05, -5.21, 40.47], [-11.38, -3.17, 39.34], [-6.24, 0.23, 39.26], [-9.46, -1.85, 39.3], [-4.32, 1.56, 39.35], [-7.89, -3.17, 38.25], [-5.98, -1.84, 38.25], [-3.67, 1.92, 37.14], [-12.05, -3.54, 37.13], [-10.47, -4.86, 36.06], [-5.32, -1.46, 36.05], [-8.55, -3.55, 36.05], [-3.4, -0.16, 36.06], [-10.68, 1.92, 34.97], [-8.76, 3.25, 34.98], [-2.74, 0.22, 33.86], [-11.13, -5.24, 33.86], [-11.4, -3.16, 32.79], [-6.25, 0.23, 32.78], [-9.48, -1.86, 32.78], [-4.33, 1.54, 32.79], [-7.89, -3.17, 31.7], [-5.98, -1.84, 31.7], [-3.67, 1.92, 30.59], [-12.05, -3.54, 30.59], [-10.5, -4.86, 29.49], [-5.25, -1.49, 29.54], [-8.58, -3.53, 29.53], [-3.37, -0.15, 29.53], [-10.59, 1.99, 28.6], [-8.71, 3.29, 28.42], [-2.87, 0.17, 27.24], [-0.9, 1.55, 27.26], [-11.27, -3.29, 25.96], [-6.06, 0.23, 26.44], [-9.55, -1.75, 26.29], [-4.31, 1.59, 26.26], [-7.74, -3.03, 25.64], [-5.92, -1.76, 25.25], [-5.16, 5.53, 43.15], [-13.78, -0.09, 43.83], [-12.16, -1.39, 42.79], [-7.01, 2.0, 42.04], [-10.27, -0.11, 42.7], [-5.23, 3.27, 42.63], [-9.0, -1.61, 41.59], [-6.94, -0.17, 41.48], [-4.5, 3.69, 40.34], [-12.91, -1.81, 40.47], [-13.24, 0.23, 39.34], [-8.1, 3.63, 39.26], [-11.32, 1.55, 39.3], [-6.18, 4.95, 39.35], [-9.75, 0.22, 38.25], [-7.83, 1.55, 38.25], [-5.53, 5.32, 37.14], [-13.91, -0.15, 37.13], [-12.33, -1.46, 36.06], [-7.18, 1.93, 36.05], [-10.41, -0.16, 36.05], [-5.26, 3.24, 36.06], [-8.82, -1.48, 34.97], [-6.91, -0.15, 34.98], [-4.6, 3.62, 33.86], [-12.98, -1.84, 33.86], [-13.26, 0.23, 32.79], [-8.11, 3.63, 32.78], [-11.34, 1.54, 32.78], [-6.18, 4.93, 32.79], [-9.75, 0.22, 31.7], [-7.83, 1.55, 31.7], [-5.53, 5.32, 30.59], [-13.91, -0.15, 30.59], [-12.36, -1.52, 29.46], [-7.14, 1.97, 29.51], [-10.45, -0.16, 29.54], [-5.23, 3.27, 29.5], [-8.82, -1.41, 28.5], [-6.88, -0.17, 28.57], [-4.72, 3.61, 27.2], [-12.93, -1.98, 27.19], [-13.2, 0.2, 26.79], [-7.94, 3.68, 26.11], [-11.44, 1.6, 26.48], [-6.12, 5.04, 26.07], [-9.79, 0.41, 25.5], [-7.82, 1.42, 25.61]], "relaxed_positions_A": [[-5.03, 0.88, 6.57], [-2.35, 0.94, 6.68], [-10.25, -3.82, 6.8], [-10.55, -0.19, 7.52], [-1.93, 2.92, 7.39], [-4.0, 3.46, 7.37], [-12.03, -1.65, 7.39], [-3.72, 5.56, 7.93], [-5.54, 2.26, 7.68], [-9.14, -1.3, 8.26], [-10.15, -6.03, 8.59], [-4.04, 0.9, 8.92], [-1.71, 2.72, 9.51], [-9.23, -3.97, 9.63], [-3.56, 4.84, 9.96], [-10.55, -5.4, 10.42], [-8.95, -2.05, 10.43], [-11.03, -1.51, 10.57], [-1.68, 0.17, 10.71], [-3.76, 0.68, 10.96], [-12.42, -2.74, 10.9], [-5.88, 0.58, 11.41], [-3.56, 2.64, 11.66], [-11.04, -4.05, 11.82], [-8.71, -2.22, 12.56], [-2.6, 4.67, 12.72], [-10.57, -0.06, 12.97], [-4.01, 3.24, 13.49], [-12.66, -0.17, 13.5], [-0.74, 0.35, 13.63], [-5.43, 2.04, 13.78], [-10.8, -4.24, 13.91], [-9.16, -0.86, 13.92], [-2.59, 2.44, 14.43], [-10.57, -2.29, 14.69], [-4.45, 4.6, 14.85], [-12.43, -0.35, 15.59], [-9.6, -0.25, 15.75], [-10.57, -4.98, 16.01], [-11.02, -1.68, 16.52], [-2.36, 1.7, 16.53], [-4.45, 2.21, 16.66], [-12.43, -2.89, 16.81], [-4.22, 4.42, 16.94], [-5.87, 1.01, 16.95], [-9.6, -2.49, 17.46], [-7.28, -0.42, 17.72], [-11.46, -0.32, 17.88], [-2.11, 1.52, 18.6], [-9.6, -5.18, 18.77], [-3.99, 3.7, 19.01], [-0.75, 0.2, 19.53], [-9.4, -3.23, 19.48], [-11.47, -2.71, 19.69], [-9.15, -1.04, 19.89], [-11.23, -0.55, 19.97], [-2.61, 2.86, 19.99], [-13.32, -0.6, 20.47], [-3.97, 1.48, 20.73], [-1.14, 1.55, 20.9], [-9.23, -3.47, 21.56], [-2.95, 3.48, 21.81], [-11.09, -1.3, 22.22], [-4.36, 2.02, 22.68], [-13.22, -1.34, 22.48], [-8.25, -0.97, 22.95], [-5.85, 0.82, 22.91], [-0.95, 1.4, 23.01], [-9.63, -2.28, 22.93], [-2.93, 1.3, 23.51], [-10.9, -3.46, 24.0], [-4.78, 3.46, 23.8], [-12.04, 0.88, 6.57], [-9.36, 0.94, 6.68], [-6.95, 2.97, 6.8], [-3.54, -0.19, 7.52], [-8.94, 2.92, 7.39], [-7.29, -3.33, 7.37], [-5.02, -1.65, 7.39], [-7.01, -1.23, 7.93], [-8.83, -4.53, 7.68], [-2.13, -1.3, 8.26], [-6.86, 0.76, 8.59], [-11.05, 0.9, 8.92], [-8.72, 2.72, 9.51], [-5.93, 2.82, 9.63], [-6.86, -1.95, 9.96], [-7.26, 1.39, 10.42], [-5.66, 4.74, 10.43], [-4.02, -1.51, 10.57], [-8.69, 0.17, 10.71], [-10.77, 0.68, 10.96], [-5.42, -2.74, 10.9], [-12.88, 0.58, 11.41], [-6.86, -4.15, 11.66], [-7.75, 2.74, 11.82], [-5.42, 4.57, 12.56], [-5.89, -2.12, 12.72], [-3.57, -0.06, 12.97], [-7.3, -3.55, 13.49], [-5.65, -0.17, 13.5], [-7.74, 0.35, 13.63], [-8.72, -4.76, 13.78], [-7.51, 2.55, 13.91], [-2.15, -0.86, 13.92], [-9.6, 2.44, 14.43], [-3.56, -2.29, 14.69], [-7.75, -2.19, 14.85], [-5.42, -0.35, 15.59], [-2.6, -0.25, 15.75], [-7.28, 1.81, 16.01], [-4.01, -1.68, 16.52], [-9.37, 1.7, 16.53], [-7.74, -4.58, 16.66], [-5.43, -2.89, 16.81], [-7.51, -2.37, 16.94], [-9.16, -5.78, 16.95], [-6.31, 4.31, 17.46], [-3.99, 6.37, 17.72], [-4.45, -0.32, 17.88], [-9.14, 1.51, 18.64], [-6.32, 1.6, 18.79], [-7.29, -3.13, 19.05], [-7.72, 0.18, 19.58], [-6.09, 3.57, 19.5], [-4.47, -2.72, 19.72], [-2.14, -1.01, 19.83], [-4.24, -0.49, 20.03], [-9.59, 2.87, 20.01], [-6.34, -0.64, 20.55], [-11.02, 1.4, 20.75], [-8.19, 1.51, 20.96], [-5.77, 3.45, 21.53], [-6.35, -3.35, 21.84], [-3.95, -1.16, 22.1], [-7.67, -4.87, 22.61], [-6.02, -1.38, 22.7], [-4.82, 6.03, 23.01], [-9.18, -5.98, 23.02], [-7.91, 1.37, 23.08], [-6.28, 4.55, 22.97], [-10.05, 1.09, 23.56], [-7.62, 3.45, 23.56], [-8.2, -3.5, 23.83], [-3.31, 2.15, 43.16], [-11.93, -3.47, 43.84], [-10.31, -4.77, 42.8], [-5.16, -1.38, 42.04], [-8.42, -3.49, 42.71], [-3.38, -0.12, 42.63], [-10.87, 1.8, 41.6], [-8.81, 3.23, 41.48], [-2.65, 0.31, 40.35], [-11.06, -5.2, 40.48], [-11.39, -3.16, 39.35], [-6.25, 0.25, 39.27], [-9.47, -1.84, 39.31], [-4.33, 1.57, 39.36], [-7.9, -3.16, 38.25], [-5.99, -1.83, 38.26], [-3.68, 1.93, 37.14], [-12.06, -3.53, 37.14], [-10.48, -4.85, 36.07], [-5.33, -1.45, 36.06], [-8.56, -3.54, 36.06], [-3.41, -0.15, 36.07], [-10.69, 1.93, 34.98], [-8.77, 3.26, 34.98], [-2.75, 0.23, 33.87], [-11.13, -5.23, 33.87], [-11.41, -3.15, 32.79], [-6.26, 0.24, 32.78], [-9.49, -1.85, 32.78], [-4.34, 1.55, 32.8], [-7.9, -3.16, 31.71], [-5.99, -1.83, 31.71], [-3.68, 1.93, 30.6], [-12.06, -3.53, 30.6], [-10.51, -4.85, 29.51], [-5.26, -1.47, 29.56], [-8.59, -3.52, 29.52], [-3.37, -0.14, 29.53], [-10.6, 2.0, 28.62], [-8.72, 3.3, 28.44], [-2.87, 0.18, 27.25], [-0.91, 1.57, 27.26], [-11.28, -3.26, 25.96], [-6.06, 0.23, 26.45], [-9.55, -1.74, 26.27], [-4.3, 1.59, 26.23], [-7.74, -3.02, 25.65], [-5.91, -1.76, 25.25], [-5.17, 5.54, 43.16], [-13.79, -0.08, 43.84], [-12.17, -1.38, 42.8], [-7.02, 2.01, 42.04], [-10.28, -0.1, 42.71], [-5.24, 3.28, 42.63], [-9.01, -1.6, 41.6], [-6.95, -0.16, 41.48], [-4.51, 3.7, 40.35], [-12.92, -1.8, 40.48], [-13.25, 0.24, 39.35], [-8.1, 3.64, 39.27], [-11.33, 1.56, 39.31], [-6.19, 4.97, 39.36], [-9.76, 0.23, 38.25], [-7.84, 1.56, 38.26], [-5.54, 5.33, 37.14], [-13.92, -0.13, 37.14], [-12.34, -1.45, 36.07], [-7.19, 1.94, 36.06], [-10.41, -0.15, 36.06], [-5.26, 3.25, 36.07], [-8.83, -1.46, 34.98], [-6.91, -0.13, 34.98], [-4.61, 3.63, 33.87], [-12.99, -1.83, 33.87], [-13.27, 0.24, 32.79], [-8.12, 3.64, 32.78], [-11.34, 1.55, 32.78], [-6.19, 4.94, 32.8], [-9.76, 0.23, 31.71], [-7.84, 1.56, 31.71], [-5.54, 5.33, 30.6], [-13.92, -0.13, 30.6], [-12.37, -1.51, 29.47], [-7.14, 1.97, 29.52], [-10.46, -0.15, 29.54], [-5.23, 3.29, 29.49], [-8.82, -1.41, 28.52], [-6.89, -0.17, 28.58], [-4.72, 3.6, 27.19], [-12.94, -1.97, 27.18], [-13.21, 0.21, 26.79], [-7.94, 3.68, 26.15], [-11.45, 1.61, 26.48], [-6.13, 5.05, 26.05], [-9.79, 0.43, 25.51], [-7.81, 1.43, 25.61]], "largest_force_eV_per_A": 0.046}, "run_times": ["structure search with the learned potential PET-MAD and D3 (240 atoms): 562 s on 16 vCPUs (AMD EPYC).", "r²SCAN+rVV10 potentials and edges of a bulk crystal in our DFT code, 2 runs (8 to 12 atoms): 7 s each on 16 vCPUs (AMD EPYC).", "HSE06 band edges of a bulk crystal in our DFT code, 2 runs (8 to 12 atoms): 10 to 20 s each on 16 vCPUs (AMD EPYC, Intel Xeon).", "r²SCAN+rVV10 relaxation of a slab in our DFT code, 3 runs (96 to 240 atoms): 76 to 729 s each on 16 vCPUs (Intel Xeon).", "r²SCAN+rVV10 single point of a slab in our DFT code, 3 runs (96 to 240 atoms): 75 to 367 s each on 16 vCPUs (Intel Xeon)."]}